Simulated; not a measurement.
{"series": "Reactions of Pt(CH3)2 in the gas: oxidative addition", "what_changes": "the other molecule", "about": "These values are gathered from the members' own records, and the series may have further members that aren't given here. A pair of members is compared in the methods that have both. The methods disagree on it if two put it in opposite orders, each by more than any stated margin, and it's otherwise too close to tell if one is within that margin. Signs are counted likewise. A percentage is null where the mean size is within the margin. Agreement between methods doesn't show that they're right.", "quantities": [{"quantity": "the reaction's enthalpy at 298 K, in kJ/mol", "methods_and_checks": ["Single points in def2-TZVPD in PySCF, on ωB97X-D3(BJ) structures (or in a few cases ωB97X-V's) that the learned potential OrbMol-v2 proposed, with harmonic thermal terms. Each is one reaction of free molecules in the gas, which was listed by rule, and the pair may react faster in another way. Against measurements on small molecules, ωB97M-V missed three of our five marks. Its reaction enthalpies are off by 7 kJ/mol on average (8%) in 27 cases with no transition metal, which passed, and by 20 (24%) in 14 with one, which missed. Its 16 rates of abstraction are off threefold on average, which passed. Its 12 other rates are off twentyfold, and their changes between like cases by 106%, which missed. The worst are its only two of transition metals: Ti(NMe2)4 with NH3 is ten million times too slow, for no known reason, and Fe(CO)4 with H2, which changes spin, 20,000 times too fast. Its 20 activation energies are off by 7 kJ/mol (42%), which missed. In that order CCSD(T), which lacks that Ti case, is off by 6%, 16%, elevenfold, eightfold and 21%. Four more cases have no calculated rate. Nearly all the rates are of silanes and germanes, and none is of Mo, W, Ru, Rh or Ir, nor of an exchange between centres, a silylation, an addition to an oxo or a transfer of O."], "members": [{"note": "Its own record has doubts.", "ωB97M-V": -130.7, "PBE0-D3(BJ)": -138.7, "r²SCAN-D4": -151.8}, {"note": "Its own record has doubts.", "ωB97M-V": -0.2, "PW6B95-D3(BJ)": 7.1, "PBE0-D3(BJ)": -2.2, "r²SCAN-D4": -24.5}, {"note": "Its own record has doubts.", "ωB97M-V": 90.8, "PBE0-D3(BJ)": 87.6, "r²SCAN-D4": 77.8}, {"note": "Its own record has doubts.", "ωB97M-V": -76.3, "PW6B95-D3(BJ)": -72.0, "PBE0-D3(BJ)": -83.0, "r²SCAN-D4": -85.4}, {"note": "Its own record has doubts.", "ωB97M-V": 6.6, "PW6B95-D3(BJ)": 15.6, "PBE0-D3(BJ)": 6.4, "r²SCAN-D4": -14.2}, {"note": "Its own record has doubts.", "ωB97M-V": -61.6, "PW6B95-D3(BJ)": -56.3, "PBE0-D3(BJ)": -69.7, "r²SCAN-D4": -81.0}, {"note": "Its own record has doubts.", "ωB97M-V": -113.0, "PBE0-D3(BJ)": -117.3, "r²SCAN-D4": -128.3}, {"note": "Its own record has doubts.", "ωB97M-V": -93.9, "PBE0-D3(BJ)": -96.8, "r²SCAN-D4": -110.2}, {"note": "Its own record has doubts.", "ωB97M-V": -23.0, "PBE0-D3(BJ)": -19.4, "r²SCAN-D4": -43.2}, {"note": "Its own record has doubts.", "ωB97M-V": -122.7, "PW6B95-D3(BJ)": -118.9, "PBE0-D3(BJ)": -130.1, "r²SCAN-D4": -139.4}, {"note": "Its own record has doubts.", "ωB97M-V": -108.0, "PW6B95-D3(BJ)": -104.3, "PBE0-D3(BJ)": -112.0, "r²SCAN-D4": -143.8}, {"note": "Its own record has doubts.", "ωB97M-V": 18.3, "PW6B95-D3(BJ)": 27.3, "PBE0-D3(BJ)": 15.1, "r²SCAN-D4": 0.1}, {"note": "Its own record has doubts.", "ωB97M-V": -165.2, "PW6B95-D3(BJ)": -154.6, "PBE0-D3(BJ)": -158.6, "r²SCAN-D4": -161.2}, {"note": "Its own record has doubts.", "ωB97M-V": -81.1, "PW6B95-D3(BJ)": -77.6, "PBE0-D3(BJ)": -88.3, "r²SCAN-D4": -96.7}, {"note": "Its own record has doubts.", "ωB97M-V": -101.8, "PW6B95-D3(BJ)": -101.4, "PBE0-D3(BJ)": -110.6, "r²SCAN-D4": -116.7}, {"note": "Its own record has doubts.", "ωB97M-V": -85.2, "PBE0-D3(BJ)": -94.1, "r²SCAN-D4": -97.6}, {"note": "Its own record has doubts.", "ωB97M-V": -96.9, "PW6B95-D3(BJ)": -94.1, "PBE0-D3(BJ)": -106.7, "r²SCAN-D4": -110.5}]}, {"quantity": "the enthalpy of the fastest path's highest saddle over the free reactants at 298 K, in kJ/mol", "methods_and_checks": ["Single points in def2-TZVPD in PySCF, on ωB97X-D3(BJ) structures (or in a few cases ωB97X-V's) that the learned potential OrbMol-v2 proposed, with harmonic thermal terms. Each is one reaction of free molecules in the gas, which was listed by rule, and the pair may react faster in another way. Against measurements on small molecules, ωB97M-V missed three of our five marks. Its reaction enthalpies are off by 7 kJ/mol on average (8%) in 27 cases with no transition metal, which passed, and by 20 (24%) in 14 with one, which missed. Its 16 rates of abstraction are off threefold on average, which passed. Its 12 other rates are off twentyfold, and their changes between like cases by 106%, which missed. The worst are its only two of transition metals: Ti(NMe2)4 with NH3 is ten million times too slow, for no known reason, and Fe(CO)4 with H2, which changes spin, 20,000 times too fast. Its 20 activation energies are off by 7 kJ/mol (42%), which missed. In that order CCSD(T), which lacks that Ti case, is off by 6%, 16%, elevenfold, eightfold and 21%. Four more cases have no calculated rate. Nearly all the rates are of silanes and germanes, and none is of Mo, W, Ru, Rh or Ir, nor of an exchange between centres, a silylation, an addition to an oxo or a transfer of O."], "members": [{"member": "Pt(CH3)2 + CH3CH2I → Pt(C2H5)(CH3)2I", "note": "Its own record has doubts.", "ωB97M-V": -15.4, "PW6B95-D3(BJ)": -19.6, "PBE0-D3(BJ)": -28.0, "r²SCAN-D4": -39.7}, {"member": "Pt(CH3)2 + CH3OH → PtH(CH3O)(CH3)2", "note": "Its own record has doubts.", "ωB97M-V": 71.0, "PW6B95-D3(BJ)": 73.6, "PBE0-D3(BJ)": 64.0, "r²SCAN-D4": 40.9}, {"member": "Pt(CH3)2 + H2O → PtH(CH3)2(OH)", "note": "Its own record has doubts.", "ωB97M-V": 74.5, "PW6B95-D3(BJ)": 78.1, "PBE0-D3(BJ)": 68.9, "r²SCAN-D4": 46.9}, {"member": "Pt(CH3)2 + H2S → PtH(CH3)2(SH)", "note": "Its own record has doubts.", "ωB97M-V": -36.3, "PW6B95-D3(BJ)": -36.9, "PBE0-D3(BJ)": -50.8, "r²SCAN-D4": -61.1}, {"member": "Pt(CH3)2 + HF → PtH(CH3)2F", "note": "Its own record has doubts.", "ωB97M-V": 51.5, "PW6B95-D3(BJ)": 53.0, "PBE0-D3(BJ)": 46.4, "r²SCAN-D4": 19.0}, {"member": "Pt(CH3)2 + N2H4 → Pt(CH3)2(NH2)2", "note": "Its own record has doubts.", "ωB97M-V": 63.4, "PW6B95-D3(BJ)": 56.3, "PBE0-D3(BJ)": 49.6, "r²SCAN-D4": 9.9}, {"member": "Pt(CH3)2 + NH3 → PtH(CH3)2(NH2)", "note": "Its own record has doubts.", "ωB97M-V": 67.1, "PW6B95-D3(BJ)": 72.4, "PBE0-D3(BJ)": 59.6, "r²SCAN-D4": 45.3}, {"member": "Pt(CH3)2 + SiH2Cl2 → Pt(SiH2Cl)(CH3)2Cl", "note": "Its own record has doubts.", "ωB97M-V": -51.4, "PW6B95-D3(BJ)": -55.2, "PBE0-D3(BJ)": -61.9, "r²SCAN-D4": -70.5}, {"member": "Pt(CH3)2 + SiHCl3 → PtH(SiCl3)(CH3)2", "note": "Its own record has doubts.", "ωB97M-V": -98.6, "PW6B95-D3(BJ)": -96.4, "PBE0-D3(BJ)": -108.9, "r²SCAN-D4": -113.3}], "agreement": {"margin": 4.0, "all methods": {"on_each_member's_sign": {"agree": 9, "disagree": 0}, "on_each_pair's_order": {"agree": 31, "disagree": 2, "too_close_to_tell": 3}}, "PW6B95-D3(BJ) against ωB97M-V": {"on_each_member's_sign": {"agree": 9, "disagree": 0}, "on_each_pair's_order": {"agree": 32, "disagree": 0, "too_close_to_tell": 4}, "mean_difference": -0.0556, "mean_absolute_difference_as_percent_of_the_mean_size": 5.8, "mean_absolute_difference_in_changes_between_members_as_percent_of_their_mean_size": 6.6}, "PBE0-D3(BJ) against ωB97M-V": {"on_each_member's_sign": {"agree": 9, "disagree": 0}, "on_each_pair's_order": {"agree": 32, "disagree": 0, "too_close_to_tell": 4}, "mean_difference": -9.66, "mean_absolute_difference_as_percent_of_the_mean_size": 16.4, "mean_absolute_difference_in_changes_between_members_as_percent_of_their_mean_size": 5.7}, "r²SCAN-D4 against ωB97M-V": {"on_each_member's_sign": {"agree": 9, "disagree": 0}, "on_each_pair's_order": {"agree": 31, "disagree": 1, "too_close_to_tell": 4}, "mean_difference": -27.6, "mean_absolute_difference_as_percent_of_the_mean_size": 46.9, "mean_absolute_difference_in_changes_between_members_as_percent_of_their_mean_size": 16.0}}}]}